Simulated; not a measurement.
{"material": "P6₃/mmc K₃P(10-10) on Fm-3m CaF₂(111)", "family": "junctions of semiconductors and insulators", "design": {"substrate": "CaF2", "film": "K3P", "fit": 1}, "method": "One abrupt interface between two stoichiometric slabs in vacuum, at 0 K, with the film strained to the substrate. Indices are on the axes of each space group's standard setting. Each crystal was relaxed beforehand in r²SCAN+rVV10 in VASP. The learned potential PET-MAD ranked its faces and endings, and with D3 chose the arrangement, and but for magnetic metals and some other magnets set the film's thinning and inner displacements and each slab's far face, which DFT holds as they are. r²SCAN+rVV10 in our DFT code (PAW, 480 eV, dipole correction) relaxed up to 6 Å on each side of the interface, and the same atoms of each slab alone, for up to three pairs of endings. The values are those of the pair with the highest work of separation less the cost of its two cuts, which is the potential's less what the bare slabs gain in DFT. Band edges are those of the unstrained bulk crystals in HSE06, plus any spin–orbit shift from r²SCAN in VASP, lined up by the atoms' potentials in each slab's middle, and followed to the interface along any field there.", "check_against_measurements": {"summary": "The valence offsets were compared with published measurements on 103 pairs, whatever face was measured, and the conduction offsets on 40, many of them derived from measured gaps. They were 0.91 and 0.93 eV off (root mean square). Half of the valence offsets were within 0.38 eV, but 19 missed by over 1 eV, and the worst by 3.9 eV. Sorted afterwards, those with a face that is said to be made neutral by a partly filled plane, or with a warning of a field, did no better than predicting no change, and those with a gap of over 6 eV were about 1.2 eV off. The work and the dipole are unchecked. About a fifth of the library was added after this comparison: most of its magnets, ordered alloys and semimetals, every crystal of over 24 atoms, and those with Pr, Nd or a noble gas.", "properties": {"valence offset": {"bar": "missed, with a mean error in a change of 0.92 eV, against a bar of 0.35 and 1.76 for predicting no change", "least_change_taken_as_resolved": "0.95 eV"}, "conduction offset": {"bar": "missed, with a mean error in a change of 0.70 eV, against a bar of 0.35 and 1.42 for predicting no change", "least_change_taken_as_resolved": "0.95 eV"}}}, "known_limit": "Our DFT code often warns that a k-mesh, which is shifted off Γ, lacks the crystal's symmetry. For 107 bulk crystals with that warning, the HSE06 gaps were within 0.1 eV of VASP's. Its effect on the slabs is untested.", "warnings": ["Nothing tests how far the two crystals would react in time, or whether this interface could be grown. Other faces, endings or oxygen contents can give very different values."], "caution": "Some of these results are doubtful; see the notes after them.", "substrate": {"formula": "CaF2", "space_group": "Fm-3m", "lattice_lengths_A": [5.427, 5.427, 5.427], "face": "(111)", "cells_in_the_ending": 1, "outer_planes_before_relaxing": "F, Ca at 0.8 Å, F at 1.6 Å", "on_the_relaxed_bare_face": "each element's outermost atom lies at a depth of 0.0 Å for F and 0.8 Å for Ca", "hse06_gap_eV": 9.49, "r2scan_rvv10_gap_without_spin_orbit_coupling_eV": 7.94, "spin_orbit_coupling_included": false, "bare_ionisation_energy_eV": 9.65, "bare_electron_affinity_eV": 0.16}, "film": {"formula": "K3P", "space_group": "P6_3/mmc", "lattice_lengths_A": [5.642, 5.642, 9.967], "face": "(10-10)", "cells_in_the_ending": 1, "outer_planes_before_relaxing": "K, K₂P at 1.6 Å (the cut goes through a plane of K₂, and leaves it partly filled, with K)", "on_the_relaxed_bare_face": "each element's outermost atom lies at a depth of 0.0 Å for K and 1.7 Å for P", "note": "The lattice lengths are the unstrained crystal's, and the bare levels the strained film's.", "hse06_gap_eV": 0.87, "r2scan_rvv10_gap_without_spin_orbit_coupling_eV": 0.59, "spin_orbit_coupling_included": false, "bare_ionisation_energy_eV": 2.47, "bare_electron_affinity_eV": 1.6}, "fit": "2 cells of K₃P(10-10) on 9 of CaF₂(111), with [1-21-3] along [10-1], in 114.8 Å² and 242 atoms; the film is strained by +2.0% and +0.0% in the plane and −0.8% along its normal", "values": {"valence_offset_eV": 6.99, "conduction_offset_eV": -1.63, "work_of_separation_J_per_m2": 0.16, "shortest_distance_across_A": 2.53, "interface_dipole_eV": -0.19, "alignment": "straddling (type I), with the lower conduction edge in K₃P and the higher valence edge in K₃P"}, "standard_errors": {}, "definitions": {"valence_offset_eV": "The film's valence edge less the substrate's.", "conduction_offset_eV": "The film's conduction edge less the substrate's.", "work_of_separation_J_per_m2": "The energy to part the interface into two relaxed slabs, with the film still strained.", "shortest_distance_across_A": "The shortest distance between an atom of the substrate and one of the film.", "interface_dipole_eV": "How far joining raises the film's levels against the substrate's, from where a common vacuum level puts them."}, "search": ["the learned potential PET-MAD, with D3's dispersion, relaxed 32 placings, and has a work of separation of 0.55 J/m² for this one", "CaF₂ ends, before relaxing and in one cell of its face, in F, Ca at 0.8 Å, F at 1.6 Å", "K₃P ends, before relaxing and in one cell of its face, in K, K₂P at 1.6 Å (the cut goes through a plane of K₂, and leaves it partly filled, with K)"], "other_endings": [], "bonding": "shortest distance across 2.53 Å (K–F, the film's atom first); contacts within 1.17 times their covalent radii and 0.7 Å of both atoms' shortest: K–F 3.5 per nm² at 2.53–3.03 Å, K–Ca 0.9 per nm² at 3.49 Å", "structure": {"cell_A": [[11.512, 0.0, 0.0], [-5.756, 9.97, 0.0], [0.0, 0.0, 57.6]], "symbols": "F Ca F F Ca F F Ca F F Ca F F Ca F F Ca F F Ca F F Ca F F Ca F F Ca F F Ca F F Ca F F Ca F F Ca F F Ca F F Ca F F Ca F F Ca F F Ca F F Ca F F Ca F F Ca F F Ca F F Ca F F Ca F F Ca F F Ca F F Ca F F Ca F F Ca F F Ca F F Ca F F Ca F F Ca F F Ca F F Ca F F Ca F F Ca F F Ca F F Ca F F Ca F F Ca F F Ca F F Ca F F Ca F F Ca F F Ca F F Ca F F Ca F F Ca F F Ca F F Ca F F Ca F F Ca F K K K P K K P K K K K P K K P K K K K P K K P K K K K P K K P K K K K P K K P K K K K P K K P K K K K P K K P K K K K P K K P K K K K P K K P K K K K P K K P K", "substrate_atoms": 162, "positions_from_the_learned_potential_A": [[0.0, 0.0, 7.1], [1.92, 1.11, 7.91], [0.0, 2.22, 8.7], [1.92, 1.11, 10.24], [-0.0, 2.21, 11.03], [5.76, 9.97, 11.82], [0.0, 2.22, 13.39], [0.0, 0.0, 14.17], [1.92, 1.11, 14.95], [0.0, 0.0, 16.52], [1.92, 1.11, 17.3], [0.0, 2.22, 18.09], [1.91, 1.12, 19.72], [0.01, 2.22, 20.42], [11.49, 0.02, 21.3], [0.03, 2.24, 22.96], [5.75, 9.94, 23.57], [1.94, 1.01, 24.68], [-1.91, 3.33, 7.1], [0.0, 4.43, 7.91], [-1.91, 5.54, 8.7], [0.0, 4.43, 10.24], [-1.92, 5.54, 11.03], [9.59, 3.32, 11.82], [-1.92, 5.54, 13.39], [-1.92, 3.32, 14.17], [0.0, 4.43, 14.95], [-1.92, 3.32, 16.52], [0.0, 4.43, 17.3], [-1.92, 5.54, 18.09], [0.01, 4.42, 19.71], [-1.91, 5.52, 20.39], [9.6, 3.3, 21.3], [-1.87, 5.53, 22.8], [9.56, 3.34, 23.58], [-0.06, 4.48, 24.69], [-3.83, 6.65, 7.1], [-1.92, 7.75, 7.91], [-3.83, 8.86, 8.7], [-1.92, 7.75, 10.24], [-3.84, 8.86, 11.03], [7.67, 6.64, 11.82], [-3.84, 8.86, 13.39], [7.67, 6.65, 14.17], [-1.92, 7.75, 14.95], [7.67, 6.65, 16.52], [-1.92, 7.75, 17.3], [-3.84, 8.86, 18.09], [-1.91, 7.76, 19.71], [-3.83, 8.87, 20.39], [-3.83, 6.65, 21.22], [-3.83, 8.9, 22.8], [-3.78, 6.68, 23.45], [-1.92, 7.76, 24.45], [3.84, 0.0, 7.1], [5.76, 1.11, 7.91], [3.84, 2.22, 8.7], [5.76, 1.11, 10.24], [3.83, 2.21, 11.03], [-1.92, 9.97, 11.82], [3.84, 2.22, 13.39], [3.84, -0.0, 14.17], [5.76, 1.11, 14.95], [3.84, -0.0, 16.52], [5.76, 1.11, 17.3], [3.84, 2.22, 18.09], [5.75, 1.11, 19.7], [3.84, 2.22, 20.41], [3.84, 0.03, 21.27], [3.83, 2.23, 22.95], [-1.92, 9.94, 23.54], [5.76, 1.01, 24.57], [1.92, 3.33, 7.1], [3.84, 4.43, 7.91], [1.92, 5.54, 8.7], [3.84, 4.43, 10.24], [1.92, 5.54, 11.03], [1.92, 3.32, 11.82], [1.92, 5.54, 13.39], [1.92, 3.32, 14.17], [3.84, 4.43, 14.95], [1.92, 3.32, 16.52], [3.84, 4.43, 17.3], [1.92, 5.54, 18.09], [3.83, 4.43, 19.71], [1.92, 5.54, 20.41], [1.93, 3.33, 21.35], [1.93, 5.53, 22.96], [1.93, 3.33, 23.65], [3.96, 4.5, 24.63], [0.0, 6.65, 7.1], [1.92, 7.75, 7.91], [0.0, 8.86, 8.7], [1.92, 7.75, 10.24], [-0.0, 8.86, 11.03], [0.0, 6.64, 11.82], [0.0, 8.86, 13.39], [-0.0, 6.65, 14.17], [1.92, 7.75, 14.95], [-0.0, 6.65, 16.52], [1.92, 7.75, 17.3], [0.0, 8.86, 18.09], [1.92, 7.75, 19.7], [-0.0, 8.86, 20.37], [0.03, 6.63, 21.28], [-0.01, 8.85, 22.79], [-0.02, 6.66, 23.55], [1.84, 7.82, 24.6], [7.68, 0.0, 7.1], [9.6, 1.11, 7.91], [7.68, 2.22, 8.7], [9.59, 1.11, 10.24], [7.67, 2.21, 11.03], [1.92, 9.97, 11.82], [7.67, 2.22, 13.39], [7.67, -0.0, 14.17], [9.59, 1.11, 14.95], [7.67, -0.0, 16.52], [9.59, 1.11, 17.3], [7.67, 2.22, 18.09], [9.6, 1.11, 19.7], [7.68, 2.22, 20.39], [7.68, 0.0, 21.22], [7.65, 2.2, 22.84], [1.88, 9.95, 23.44], [9.57, 1.09, 24.43], [5.76, 3.33, 7.1], [7.68, 4.43, 7.91], [5.76, 5.54, 8.7], [7.68, 4.43, 10.24], [5.75, 5.54, 11.03], [5.76, 3.32, 11.82], [5.76, 5.54, 13.39], [5.76, 3.32, 14.17], [7.67, 4.43, 14.95], [5.76, 3.32, 16.52], [7.67, 4.43, 17.3], [5.76, 5.54, 18.09], [7.68, 4.42, 19.71], [5.74, 5.53, 20.41], [5.74, 3.3, 21.3], [5.74, 5.53, 22.82], [5.78, 3.31, 23.57], [7.67, 4.53, 24.4], [3.84, 6.65, 7.1], [5.76, 7.75, 7.91], [3.84, 8.86, 8.7], [5.76, 7.75, 10.24], [3.83, 8.86, 11.03], [3.84, 6.64, 11.82], [3.84, 8.86, 13.39], [3.84, 6.65, 14.17], [5.76, 7.75, 14.95], [3.84, 6.65, 16.52], [5.76, 7.75, 17.3], [3.84, 8.86, 18.09], [5.75, 7.76, 19.72], [3.84, 8.86, 20.39], [3.81, 6.64, 21.3], [3.81, 8.85, 22.85], [3.85, 6.68, 23.57], [5.84, 7.7, 24.41], [0.26, 5.56, 50.5], [1.61, 9.65, 48.93], [10.41, 1.46, 48.93], [-1.19, 8.06, 48.75], [1.72, 6.41, 47.19], [-1.22, 4.7, 47.19], [4.57, 8.04, 47.3], [-1.19, 8.04, 45.55], [8.88, 0.56, 45.65], [3.11, 7.18, 43.98], [6.04, 8.9, 43.98], [0.26, 5.55, 44.03], [3.16, 3.91, 42.38], [0.23, 2.2, 42.38], [6.01, 5.55, 42.33], [0.25, 5.55, 40.78], [4.57, 8.04, 40.74], [1.67, 9.67, 39.14], [10.35, 1.42, 39.14], [-1.18, 8.04, 39.19], [1.72, 6.4, 37.53], [-1.21, 4.69, 37.53], [4.57, 8.04, 37.49], [-1.19, 8.04, 35.94], [8.88, 0.56, 35.89], [3.11, 7.18, 34.29], [6.04, 8.9, 34.29], [0.26, 5.55, 34.34], [3.16, 3.91, 32.69], [0.23, 2.2, 32.69], [6.01, 5.55, 32.64], [0.26, 5.53, 30.84], [4.65, 7.99, 31.07], [1.7, 9.69, 29.7], [10.34, 1.39, 29.52], [-1.03, 8.13, 29.43], [1.66, 6.78, 27.28], [-1.09, 4.31, 27.31], [4.56, 8.08, 27.98], [5.94, 5.61, 26.25], [3.14, 0.58, 50.5], [4.49, 4.67, 48.93], [7.53, 6.44, 48.93], [1.69, 3.07, 48.75], [4.6, 1.42, 47.19], [-4.1, 9.69, 47.19], [7.45, 3.05, 47.3], [1.69, 3.06, 45.55], [6.0, 5.54, 45.65], [5.99, 2.19, 43.98], [8.92, 3.92, 43.98], [3.13, 0.57, 44.03], [0.28, 8.9, 42.38], [-2.65, 7.18, 42.38], [8.89, 0.57, 42.33], [3.13, 0.56, 40.78], [7.44, 3.05, 40.74], [4.55, 4.69, 39.14], [7.48, 6.41, 39.14], [1.7, 3.06, 39.19], [4.6, 1.42, 37.53], [-4.09, 9.68, 37.53], [7.45, 3.06, 37.49], [1.69, 3.05, 35.94], [6.0, 5.54, 35.89], [5.99, 2.19, 34.29], [8.92, 3.92, 34.29], [3.13, 0.57, 34.34], [0.28, 8.9, 32.69], [-2.65, 7.18, 32.69], [8.89, 0.57, 32.64], [3.15, 0.57, 30.83], [7.42, 3.14, 31.05], [4.41, 4.65, 29.27], [7.66, 6.52, 29.2], [1.59, 2.99, 29.36], [4.86, 1.25, 27.3], [1.38, 0.08, 27.28], [7.42, 3.09, 27.95], [8.54, 0.37, 26.58]], "relaxed_positions_A": [[0.0, 0.0, 7.1], [1.92, 1.11, 7.91], [0.0, 2.22, 8.7], [1.92, 1.11, 10.24], [-0.0, 2.21, 11.03], [5.76, 9.97, 11.82], [0.0, 2.22, 13.39], [0.0, 0.0, 14.17], [1.92, 1.11, 14.95], [0.0, 0.0, 16.52], [1.92, 1.11, 17.3], [0.0, 2.22, 18.09], [1.9, 1.12, 19.66], [-0.01, 2.21, 20.48], [11.49, 0.01, 21.25], [0.02, 2.23, 22.86], [5.74, 9.92, 23.6], [1.93, 1.02, 24.49], [-1.91, 3.33, 7.1], [0.0, 4.43, 7.91], [-1.91, 5.54, 8.7], [0.0, 4.43, 10.24], [-1.92, 5.54, 11.03], [9.59, 3.32, 11.82], [-1.92, 5.54, 13.39], [-1.92, 3.32, 14.17], [0.0, 4.43, 14.95], [-1.92, 3.32, 16.52], [0.0, 4.43, 17.3], [-1.92, 5.54, 18.09], [0.0, 4.41, 19.66], [-1.91, 5.51, 20.42], [9.59, 3.3, 21.25], [-1.88, 5.51, 22.73], [9.54, 3.33, 23.63], [-0.06, 4.47, 24.51], [-3.83, 6.65, 7.1], [-1.92, 7.75, 7.91], [-3.83, 8.86, 8.7], [-1.92, 7.75, 10.24], [-3.84, 8.86, 11.03], [7.67, 6.64, 11.82], [-3.84, 8.86, 13.39], [7.67, 6.65, 14.17], [-1.92, 7.75, 14.95], [7.67, 6.65, 16.52], [-1.92, 7.75, 17.3], [-3.84, 8.86, 18.09], [-1.92, 7.75, 19.65], [-3.85, 8.88, 20.41], [-3.84, 6.64, 21.15], [-3.84, 8.9, 22.71], [-3.8, 6.67, 23.41], [-1.94, 7.74, 24.26], [3.84, 0.0, 7.1], [5.76, 1.11, 7.91], [3.84, 2.22, 8.7], [5.76, 1.11, 10.24], [3.83, 2.21, 11.03], [-1.92, 9.97, 11.82], [3.84, 2.22, 13.39], [3.84, 0.0, 14.17], [5.76, 1.11, 14.95], [3.84, 0.0, 16.52], [5.76, 1.11, 17.3], [3.84, 2.22, 18.09], [5.75, 1.11, 19.64], [3.82, 2.22, 20.45], [3.84, 0.01, 21.2], [3.8, 2.21, 22.82], [-1.93, 9.94, 23.53], [5.72, 1.03, 24.37], [1.92, 3.33, 7.1], [3.84, 4.43, 7.91], [1.92, 5.54, 8.7], [3.84, 4.43, 10.24], [1.92, 5.54, 11.03], [1.92, 3.32, 11.82], [1.92, 5.54, 13.39], [1.92, 3.32, 14.17], [3.84, 4.43, 14.95], [1.92, 3.32, 16.52], [3.84, 4.43, 17.3], [1.92, 5.54, 18.09], [3.82, 4.42, 19.65], [1.91, 5.52, 20.46], [1.91, 3.32, 21.28], [1.9, 5.51, 22.83], [1.91, 3.31, 23.68], [3.9, 4.46, 24.44], [0.0, 6.65, 7.1], [1.92, 7.75, 7.91], [0.0, 8.86, 8.7], [1.92, 7.75, 10.24], [-0.0, 8.86, 11.03], [0.0, 6.64, 11.82], [0.0, 8.86, 13.39], [0.0, 6.65, 14.17], [1.92, 7.75, 14.95], [0.0, 6.65, 16.52], [1.92, 7.75, 17.3], [0.0, 8.86, 18.09], [1.91, 7.74, 19.64], [-0.01, 8.85, 20.4], [0.01, 6.63, 21.21], [-0.02, 8.85, 22.71], [-0.03, 6.64, 23.55], [1.84, 7.77, 24.38], [7.68, 0.0, 7.1], [9.6, 1.11, 7.91], [7.68, 2.22, 8.7], [9.59, 1.11, 10.24], [7.67, 2.21, 11.03], [1.92, 9.97, 11.82], [7.67, 2.22, 13.39], [7.67, 0.0, 14.17], [9.59, 1.11, 14.95], [7.67, 0.0, 16.52], [9.59, 1.11, 17.3], [7.67, 2.22, 18.09], [9.59, 1.11, 19.65], [7.67, 2.22, 20.43], [7.66, -0.01, 21.17], [7.64, 2.19, 22.77], [1.86, 9.94, 23.45], [9.55, 1.07, 24.27], [5.76, 3.33, 7.1], [7.68, 4.43, 7.91], [5.76, 5.54, 8.7], [7.68, 4.43, 10.24], [5.75, 5.54, 11.03], [5.76, 3.32, 11.82], [5.76, 5.54, 13.39], [5.76, 3.32, 14.17], [7.67, 4.43, 14.95], [5.76, 3.32, 16.52], [7.67, 4.43, 17.3], [5.76, 5.54, 18.09], [7.67, 4.42, 19.65], [5.73, 5.52, 20.43], [5.74, 3.29, 21.22], [5.7, 5.5, 22.72], [5.76, 3.29, 23.58], [7.62, 4.54, 24.2], [3.84, 6.65, 7.1], [5.76, 7.75, 7.91], [3.84, 8.86, 8.7], [5.76, 7.75, 10.24], [3.83, 8.86, 11.03], [3.84, 6.64, 11.82], [3.84, 8.86, 13.39], [3.84, 6.65, 14.17], [5.76, 7.75, 14.95], [3.84, 6.65, 16.52], [5.76, 7.75, 17.3], [3.84, 8.86, 18.09], [5.74, 7.76, 19.65], [3.83, 8.85, 20.43], [3.8, 6.64, 21.22], [3.8, 8.84, 22.76], [3.82, 6.67, 23.59], [5.83, 7.66, 24.19], [0.36, 5.64, 50.41], [1.7, 9.72, 48.84], [10.5, 1.53, 48.84], [-1.1, 8.13, 48.66], [1.82, 6.48, 47.1], [-1.12, 4.77, 47.1], [4.67, 8.11, 47.21], [-1.09, 8.11, 45.46], [8.98, 0.63, 45.56], [3.2, 7.25, 43.9], [6.13, 8.97, 43.9], [0.35, 5.63, 43.94], [3.26, 3.99, 42.29], [0.33, 2.27, 42.29], [6.11, 5.62, 42.24], [0.34, 5.62, 40.69], [4.66, 8.11, 40.65], [1.76, 9.74, 39.05], [10.45, 1.5, 39.05], [-1.09, 8.12, 39.1], [1.82, 6.48, 37.45], [-1.11, 4.77, 37.44], [4.67, 8.12, 37.4], [-1.1, 8.11, 35.85], [8.98, 0.63, 35.8], [3.2, 7.25, 34.2], [6.13, 8.97, 34.2], [0.35, 5.63, 34.25], [3.26, 3.99, 32.6], [0.33, 2.27, 32.6], [6.11, 5.62, 32.55], [0.35, 5.62, 30.86], [4.77, 8.11, 30.99], [1.83, 9.78, 29.63], [10.47, 1.51, 29.43], [-0.93, 8.2, 29.24], [1.84, 6.69, 27.56], [-0.96, 4.55, 27.43], [4.72, 8.16, 27.82], [6.02, 5.62, 26.28], [3.23, 0.65, 50.41], [4.58, 4.74, 48.84], [7.62, 6.52, 48.84], [1.78, 3.14, 48.66], [4.7, 1.5, 47.1], [-4.0, 9.76, 47.1], [7.55, 3.13, 47.21], [1.79, 3.13, 45.46], [6.1, 5.62, 45.56], [6.08, 2.27, 43.9], [9.01, 3.99, 43.9], [3.23, 0.64, 43.94], [0.38, 8.97, 42.29], [-2.55, 7.26, 42.29], [8.99, 0.64, 42.24], [3.22, 0.63, 40.69], [7.54, 3.12, 40.65], [4.64, 4.76, 39.05], [7.57, 6.48, 39.05], [1.79, 3.13, 39.1], [4.7, 1.49, 37.45], [-3.99, 9.75, 37.44], [7.55, 3.13, 37.4], [1.78, 3.13, 35.85], [6.1, 5.62, 35.8], [6.08, 2.27, 34.2], [9.01, 3.99, 34.2], [3.23, 0.64, 34.25], [0.38, 8.97, 32.6], [-2.55, 7.26, 32.6], [8.99, 0.64, 32.55], [3.23, 0.64, 30.85], [7.57, 3.21, 30.98], [4.62, 4.78, 29.36], [7.74, 6.57, 29.2], [1.78, 3.12, 29.22], [4.9, 1.42, 27.54], [1.61, 0.07, 27.42], [7.61, 3.2, 27.79], [8.69, 0.48, 26.57]], "largest_force_eV_per_A": 0.058}, "notes_on_the_results": {"warnings": ["K₃P's bare levels, and so the dipole, are those of its partly filled plane, and may be far from a real surface's. So may the line-up, where the crystals hardly bond."]}, "run_times": ["structure search with the learned potential PET-MAD and D3 (242 atoms): 605 s on 16 vCPUs (AMD EPYC).", "r²SCAN+rVV10 potentials and edges of a bulk crystal in our DFT code, 2 runs (3 to 8 atoms): 7 to 9 s each on 16 vCPUs (AMD EPYC, Intel Xeon).", "HSE06 band edges of a bulk crystal in our DFT code, 2 runs (3 to 8 atoms): 5 to 8 s each on 16 vCPUs (AMD EPYC, Intel Xeon).", "r²SCAN+rVV10 relaxation of a slab in our DFT code, 3 runs (80 to 242 atoms): 44 to 1,841 s each on 16 vCPUs (AMD EPYC).", "r²SCAN+rVV10 single point of a slab in our DFT code, 3 runs (80 to 242 atoms): 107 to 259 s each on 16 vCPUs (AMD EPYC, Intel Xeon)."]}